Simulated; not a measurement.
{"formula": "Sr2LaSb2", "space_group": "P-3m1", "property": "Bader charges", "method": {"name": "r²SCAN+rVV10, with Bader's analysis of the density", "program": "our DFT code", "known_error": "In our tests on over 100 crystals, our DFT code's and VASP's mean charges of an element differed by 0.01 e in the median, and by about 0.3 e at most, in perchlorates, where our DFT code's match a calculation with all the electrons."}, "notes": ["A Bader charge is not an oxidation state: in a salt it's usually smaller, and in an alloy it also counts how the atoms share the space.", "Our own script averages the atoms' charges, and gives any maximum of the density on a bond between two like atoms of a non-metal or metalloid to those atoms.", "Electrons between the atoms, as in an electride, count as an atom's unless the density has a maximum there.", "The values leave out spin–orbit coupling."], "caution": "The crystal's structure or ground state is in some doubt; see the notes after the results.", "structure": {"cell": {"a": 5.078, "c": 8.366}, "sites": [["La", "1a", 0, 0, 0], ["Sr", "2d", "1/3", "2/3", 0.3614], ["Sb", "2d", "1/3", "2/3", 0.7956]], "relaxed_in": "r²SCAN+rVV10", "starting_structure": "a guess, made by putting other elements into a known structure and scaling its cell"}, "values": {"mean_charges_e": {"Sr": 1.27, "La": 1.57, "Sb": -2.05}, "mean_basin_volumes_Å3": {"La": 26.7, "Sr": 24.0, "Sb": 56.0}}, "ground_state": {"method": "r²SCAN+rVV10", "program": "our DFT code", "energy_above_hull_meV_per_atom": 161, "magnetic_order": "ferromagnetic", "kind_of_order_is_decided_in_this_method": false}, "notes_on_the_results": {"notes": ["The remaining notes are on the crystal's structure and ground state.", "DFT often gives a metal weak moments that the real one lacks, so this one's may not be real."]}, "run_times": {"this_property": ["Our DFT code, r²SCAN+rVV10 single point with Bader charges (5 atoms, 576 k-points, spin-polarised): 27 s on 16 vCPUs (AMD EPYC)."]}}